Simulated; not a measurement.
{"material": "amorphous Si₇₇Y₂₃ oxynitride with 37% N", "family": "silicate, aluminate and oxynitride glasses", "design": {"Al": 0, "Mg": 0, "Sr": 0, "La": 0, "Y": 23, "Sc": 0, "Ta": 0, "Ti": 0, "nitrogen": 37}, "nominal_atomic_percent": {"Si": 29.72, "Y": 8.88, "O": 38.68, "N": 22.72}, "method": "One small cell of this glass, which a learned potential quenched from the melt. r²SCAN in the DFT code relaxed the atoms without spin, in a cell whose volume the potential had set, and HSE06 was run on the result. A gap lies between a cell's highest filled and lowest empty levels at Γ, so tail and defect states count. The formation energy is from the elements' crystals and O₂ and N₂ molecules, with no correction. The quench is many orders of magnitude faster than any real melt's, and the glass has no hydrogen or pores, so a deposited film may be denser or lighter. This composition may crystallise, unmix or lose nitrogen when it is really melted.", "check_against_measurements": "None of these values has been checked against measurements.", "atoms_in_the_cell": {"N": 18, "O": 31, "Si": 23, "Y": 8}, "shows_crystalline_order": false, "formation_energy_ev_per_atom": -2.368, "r2scan_gap_ev": 3.636, "hse06_gap_ev": 4.566, "relaxation": {"converged": true, "steps": 8, "energy_change_ev": -0.18, "largest_force_left_ev_per_angstrom": 0.025}, "structure_from_the_learned_potential": {"cubic_cell_side_angstrom": 10.128, "positions_angstrom": {"N": [[5.011, 8.257, 1.563], [5.477, 1.206, 8.916], [0.095, 2.227, 0.517], [1.285, 9.198, 5.37], [7.357, 8.945, 8.409], [6.614, 3.968, 8.955], [9.506, 4.669, 8.703], [2.947, 2.22, 8.227], [2.616, 9.426, 2.422], [5.872, 5.841, 1.816], [3.309, 9.651, 7.639], [0.173, 6.719, 3.079], [1.727, 3.758, 6.24], [1.426, 4.259, 1.695], [5.689, 6.725, 9.283], [3.993, 1.974, 3.154], [5.536, 7.679, 6.695], [1.664, 5.84, 8.155]], "O": [[3.512, 0.306, 0.163], [4.01, 4.471, 9.953], [9.556, 9.796, 7.15], [3.846, 9.147, 5.078], [8.896, 0.579, 4.935], [4.628, 5.21, 7.484], [3.408, 6.231, 2.813], [7.988, 5.61, 4.37], [7.689, 7.715, 0.822], [7.456, 6.107, 7.483], [2.489, 1.305, 5.683], [9.627, 7.474, 8.35], [2.687, 6.483, 5.827], [5.409, 4.109, 3.857], [9.683, 9.726, 9.711], [7.112, 0.984, 6.785], [0.142, 5.66, 5.618], [8.917, 5.031, 1.482], [4.454, 2.87, 5.855], [5.367, 7.197, 4.199], [6.178, 2.798, 1.188], [0.46, 6.576, 0.404], [9.016, 8.038, 5.073], [8.694, 0.3, 1.756], [6.487, 9.495, 4.791], [7.948, 3.814, 6.551], [6.575, 1.952, 4.409], [1.373, 1.701, 2.881], [2.873, 7.922, 10.076], [9.458, 3.134, 3.251], [7.812, 1.402, 9.437]], "Si": [[1.634, 5.431, 6.485], [6.186, 7.177, 0.755], [7.993, 4.569, 8.012], [0.185, 6.135, 8.924], [6.832, 0.449, 8.272], [9.331, 6.514, 4.507], [3.744, 0.795, 8.721], [0.277, 5.558, 1.744], [0.473, 2.834, 2.069], [7.271, 0.709, 5.199], [5.203, 5.006, 8.983], [5.328, 8.471, 5.269], [2.665, 9.868, 6.096], [9.795, 9.413, 5.582], [2.943, 2.616, 6.572], [9.08, 8.951, 8.406], [4.873, 6.918, 2.648], [6.572, 7.441, 7.972], [2.761, 0.906, 2.863], [3.492, 8.973, 0.98], [6.363, 2.465, 9.766], [9.136, 0.991, 0.387], [5.019, 2.568, 4.336]], "Y": [[9.464, 8.415, 1.575], [5.993, 5.361, 5.713], [7.374, 4.162, 2.535], [2.182, 7.664, 3.989], [3.912, 4.19, 1.979], [3.467, 7.33, 8.068], [9.714, 3.332, 5.405], [1.531, 3.6, 9.313]]}}, "structure_relaxed_by_dft": {"cubic_cell_side_angstrom": 10.128, "positions_angstrom": {"N": [[5.05, 8.24, 1.535], [5.451, 1.217, 8.907], [0.026, 2.289, 0.496], [1.265, 9.132, 5.411], [7.345, 8.945, 8.417], [6.627, 3.979, 8.983], [9.512, 4.711, 8.708], [2.906, 2.212, 8.242], [2.683, 9.403, 2.449], [5.917, 5.826, 1.829], [3.306, 9.655, 7.66], [0.19, 6.743, 3.072], [1.727, 3.774, 6.278], [1.431, 4.265, 1.686], [5.664, 6.721, 9.279], [3.99, 1.977, 3.182], [5.549, 7.677, 6.688], [1.677, 5.883, 8.156]], "O": [[3.509, 0.345, 0.202], [4.03, 4.453, 9.943], [9.528, 9.81, 7.143], [3.82, 9.157, 5.108], [8.865, 0.512, 4.894], [4.663, 5.159, 7.459], [3.426, 6.237, 2.765], [8.064, 5.541, 4.388], [7.716, 7.668, 0.764], [7.465, 6.119, 7.492], [2.387, 1.29, 5.701], [9.626, 7.498, 8.342], [2.747, 6.458, 5.81], [5.393, 4.112, 3.911], [9.687, 9.76, 9.705], [7.055, 0.937, 6.76], [0.193, 5.705, 5.626], [8.922, 5.024, 1.507], [4.432, 2.755, 5.878], [5.317, 7.213, 4.203], [6.172, 2.759, 1.187], [0.459, 6.601, 0.414], [8.988, 8.009, 5.08], [8.652, 0.316, 1.73], [6.434, 9.5, 4.747], [7.946, 3.813, 6.594], [6.586, 1.955, 4.409], [1.396, 1.658, 2.741], [2.901, 7.952, 10.094], [9.505, 3.12, 3.268], [7.797, 1.414, 9.396]], "Si": [[1.678, 5.455, 6.494], [6.203, 7.152, 0.742], [7.996, 4.578, 8.044], [0.201, 6.166, 8.931], [6.799, 0.445, 8.267], [9.366, 6.509, 4.499], [3.714, 0.797, 8.743], [0.279, 5.566, 1.735], [0.479, 2.843, 2.048], [7.252, 0.686, 5.174], [5.211, 4.992, 8.966], [5.3, 8.48, 5.27], [2.635, 9.862, 6.123], [9.773, 9.383, 5.586], [2.908, 2.587, 6.584], [9.072, 8.968, 8.418], [4.896, 6.914, 2.627], [6.568, 7.439, 7.98], [2.792, 0.896, 2.844], [3.541, 8.994, 0.994], [6.355, 2.462, 9.763], [9.116, 1.017, 0.377], [5.018, 2.567, 4.359]], "Y": [[9.432, 8.441, 1.561], [5.992, 5.426, 5.73], [7.404, 4.124, 2.542], [2.218, 7.648, 3.981], [3.94, 4.197, 1.965], [3.459, 7.355, 8.119], [9.727, 3.447, 5.401], [1.517, 3.621, 9.29]]}}, "run_times": ["a learned potential's quench at 7 K/ps in LAMMPS, 4 melts to a run, 4 runs (399 atoms): 5,971 to 6,051 s each on 4 vCPUs (AMD EPYC).", "a learned potential's quench of 6 small cells in LAMMPS (83 atoms): 308 s on 4 vCPUs (AMD EPYC).", "r²SCAN relaxation, 6 runs (80 to 83 atoms): 28 to 69 s each on 16 vCPUs (AMD EPYC, Intel Xeon).", "r²SCAN single point, 6 runs (80 to 83 atoms): 8 to 12 s each on 16 vCPUs (AMD EPYC).", "HSE06 single point, 6 runs (80 to 83 atoms): 16 to 21 s each on 16 vCPUs (AMD EPYC)."]}